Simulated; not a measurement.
{"formula": "Li4RaN2", "space_group": "I4_1/amd", "property": "orbital make-up of the electronic states", "method": {"name": "r²SCAN, with Löwdin's projections of the states", "program": "our DFT code", "known_error": "In our tests on 61 crystals, our DFT code and VASP agreed within 0.05 eV on a centre and 1 point on a share nine times in ten, but another choice of orbitals often changes a share by 10 to 60% of itself, and typically moves a centre by 0.1 eV, or by 0.3 for an early metal's d and 0.7 for a metal's p."}, "notes": ["Our DFT code projects the states on free atoms' orbitals, made orthogonal by Löwdin's method, and our own script averages over energy, so counts and shares are approximate.", "A shell's centre is the mean energy of the middle 80% of its filled states, over all its element's atoms, and its marks are the means around their 10% and 90% points. Its count includes its share of the bonds, so a formally empty shell has one too.", "What a shell has below the lowest energy that is counted, as in the 2s bands of N, O and F, is left out, so its count can be short.", "Energies are from the valence-band top, and states are counted down to −12 eV. A shell may have gaps between its marks, so its centre is a mean and needn't be a level. Weight in a distant band can pull a mark far out, and the centre too.", "The shares of the highest filled and the lowest empty state are means over any states that are degenerate with them. Those within 0.3 eV can differ, since a flatter band nearby can outweigh that state.", "The empty d shell of Ra is projected on for the shares, and not for the counts.", "The d shell of Ra is wide enough to take in part of the neighbours' states, so its weight in the filled states can be too high.", "The values leave out spin–orbit coupling.", "The remaining notes are on the crystal's structure and ground state.", "Nearly all the compounds of Ra from which the hull is built are copies of like elements' compounds, so a missing competing phase is likelier than usual."], "caution": "Some of these results are doubtful; see the notes after them.", "structure": {"origin_choice": 2, "cell": {"a": 3.871, "c": 28.866}, "sites": [["Li", "8e", 0, 0.25, 0.2971], ["Li", "8e", 0, 0.25, 0.7705], ["Ra", "4a", 0, 0.75, 0.125], ["N", "8e", 0, 0.25, 0.052]], "relaxed_in": "r²SCAN", "starting_structure": "a guess, made by putting other elements into another crystal's structure, with its cell estimated from like compounds, by learned potentials and a fit to DFT's volumes"}, "values": {"filled_shells": {"N 2p": {"electrons_per_atom": 4.8, "centre_eV": -0.98, "lower_mark_eV": -1.8, "upper_mark_eV": -0.3}}, "shares_within_0.3_eV_of_the_valence_band_top_percent": {"N 2p": 86, "Ra 6d": 6, "the rest": 8}, "shares_within_0.3_eV_of_the_conduction_band_bottom_percent": {"Ra 6d": 14, "N 2p": 11, "the rest": 75}, "shares_of_the_highest_filled_state_percent": {"N 2p": 88, "Ra 6d": 1, "the rest": 11}, "shares_of_the_lowest_empty_state_percent": {"Ra 6d": 12, "N 2p": 4, "the rest": 84}}, "ground_state": {"method": "r²SCAN", "program": "our DFT code", "energy_above_hull_meV_per_atom": 16, "magnetic_order": "none"}, "notes_on_the_results": {"notes": ["The rest of the states lies in shells that aren't named, such as most elements' outer s, or in no orbital, as between the atoms. At the conduction-band bottom it is so large that the named shells are a poor description. Most metals' empty p shells aren't projected on, so their neighbours' counts and shares take in part of that weight.", "The remaining notes are on the crystal's structure and ground state.", "At its size, the gap in r²SCAN is typically 20 to 40% too narrow, by our tests, and can be under half the real one."]}, "run_times": {"this_property": ["Our DFT code, r²SCAN single point with density of states, 2 runs (14 atoms, 8×8×8 k-mesh, 15×15×15 k-mesh for the density of states): 17 to 39 s each on 16 vCPUs.", "Of these, the runs added for the analysis of the shells (methods run: r²SCAN) used 10 vCPU-minutes.", "Of these, the runs added for the analysis of the band edges (methods run: r²SCAN) used 4.5 vCPU-minutes.", "A calculation may also rest on runs that weren't added for it."]}}